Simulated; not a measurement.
{"film": "amorphous InGaZnO₄ (cooled at 270 K/ps)", "defect": "one added Cl", "series": "Added Cl atoms in amorphous InGaZnO₄ (cooled at 270 K/ps), from site to site", "method": "Plane-wave PAW DFT in our DFT code, at the one k-point (¼, ¼, ¼) and at the film's own fixed lattice. r²SCAN found the structures, with the middle of a smooth cutoff at 330 eV in the searches and then at 540 eV. HSE06, DD-PBE0 and HISS are single points at those structures, at 510 eV. DD-PBE0 has 1/ε∞ = 0.279 of exact exchange, by the film's calculated ε∞, and HISS is a double range-separated hybrid. An even number of electrons was relaxed without spin, and then tested for a lower magnetic state in r²SCAN, but not in the hybrids. \"HSE06, relaxed\" is no single point, but has each structure converged again in HSE06. At each charge DFT relaxed starting structures about the site. Where a first round of those gave a form of the wanted sort, with an even number of electrons, a learned potential proposed more. The lowest form of that sort was taken, which needn't be the lowest in the cell. Where hops were searched, it then settled, step by step, into any lower minimum that it reaches with its charge kept, either over less than 0.2 eV or, if that minimum is no hop away, by a way no higher than its lowest hop. The film wasn't annealed about it. Only the ion Cl⁻ was searched, between the film's atoms or in the place of an O that it pushes out. The first starts lay within about 3.5 Å of the chosen O, and were followed wherever they relaxed to. A hop moves the defect by over 1.5 Å, or changes which anions are bonded to each other. It keeps its charge all the way, and in r²SCAN has a barrier back of at least 0.15 eV. Ways on which the charge leaves for a band weren't aimed at, and don't count. A move of under 2.5 Å counts only if the ion both loses a metal and gains one. Changing places with an O was hardly searched. A hop may only cross the void that it's in, and leaving that can take several times as much, so the lowest doesn't show how mobile it is. A hop's barrier is r²SCAN's highest saddle over the start, with no zero-point energy or correction for images. Where it has several, those within 0.1 eV of that one were tested too, and some lower ones, as where its prefactor is large. Its rate adds the waiting time over any of them that lengthens the wait by a quarter or more in some method. An untested one may still be the slowest. A rate is along that one way, and counts no time in any minimum but the start. A hop's end may fall further. A single hop may be undone, so these aren't the activation energies of diffusion. Climbing-image nudged elastic bands (NEBs) ran towards the likeliest neighbouring minima. A saddle was sought at each hump, and any that converged was relaxed down both sides, until saddles, or NEBs with no hump, joined the two ends, or a few rounds had run. The lowest hops found are given, with each sort of end in turn. Rates are from harmonic transition-state theory with quantum modes and no thermal expansion, times Skodje and Truhlar's tunnelling factor for a parabolic barrier. A prefactor is one saddle's rate divided by exp(−barrier/kT), so it includes the zero-point energy, which the barrier leaves out. Every method's rate has r²SCAN's prefactor, in which any other mode within 15 cm⁻¹ of zero counts as 15. The modes are the whole cell's, at the lower cutoff. Structures and charges are r²SCAN's. A way that was still unjoined after a few rounds of NEBs was dropped, unless those put it under every joined hop, in which case more were run. In, Ga and Zn count as bonded to O, F or N within 2.65, 2.35 and 2.5 Å, and to Cl within 0.35 more. Two anions are bonded within 2.1 Å, or 2.3 with Cl. A metal's count of O leaves out an added O₂. Its bond to O is broken or made if it passes that length by 0.15 Å on both sides.", "film's_making": "The film is modelled by 8 cubic, periodic and stoichiometric cells of 168 atoms, with no surface and no hydrogen of their own. A learned potential cooled each from a melt, at 270 K/ps from 1,900 to 700 K, at no pressure. r²SCAN relaxed the cells to zero pressure, though a cube keeps a shear stress of about 1 GPa, and aged them: it put a vacancy (neutral, and +2) or a proton at each O, or a hydride beside each metal atom, relaxed, undid that and relaxed again, and kept any form that was over 0.04 eV lower with no O–O or metal–metal bond. A wider search can still find lower ones. A sputtered or ALD film isn't made so, and its structure may differ.", "known_errors": "At 14 sites of seven such defects in two compositions, r²SCAN's search was repeated with about twice the starts and paths. Two, of F and Cl in an O's place, found lower starts and hadn't ended. Of the others' 14 lowest barriers, eight stayed within 0.05 eV, and six fell, by 3 to 23%, so a lower hop is often missed. Converged again in cells four times as large, in r²SCAN at the lower cutoff, 13 barriers moved by 0.06 eV (root mean square; 4% of their mean), and one of them by about 20%. Another, which moves 26 atoms, didn't converge there. At the same structures, 94 r²SCAN barriers, none of them O₂'s, differed in VASP by 0.05 eV (root mean square; 4% of their mean), and the oxide ion's by 9%. Against the RPA at the same structures, 131 barriers of F, Cl, N₂ and the oxide ion differed by 8% in r²SCAN, 4% in HSE06, 5% in DD-PBE0 and 14% in HISS (root mean squares, over their mean of 1.3 eV). These defects' prefactors weren't tested, and nor was the harmonic approximation.", "lab_check": "We know of no measured barrier or rate that is surely this defect's, so these values are unchecked.", "cell": {"atoms": "In24 Ga24 Zn24 O96", "side_Å": 12.91, "film's_density_g/cm³": 5.75}, "site": "cell 5, site 122, an O that was chosen at random, apart from its cell's others", "charges": [{"charge": "−1", "start": {"it_is": "a chloride ion", "its_anions": [{"atom": "Cl", "its_metals_(and_how_many_O_each_has)": "Zn at 2.39 Å (3 O), In at 2.53 Å (5 O), Ga at 2.57 Å (4 O)", "Bader_charge_e": -0.65}]}, "search": "21 relaxations at neighbouring places, 24 NEBs and 19 saddles, some of which may be the same", "hops": [{"hop": "Cl moves to another place", "its_move_Å": 2.54, "its_metals": {"kept": "Ga", "lost": "InZn", "gained": "InZn"}, "saddles_on_the_way": 1, "film's_change": {"furthest_move": "Cl by 2.54 Å", "move_over_0.5_Å": "1 Cl and 3 O"}, "saddle": {"its_unstable_mode_moves_most": "Cl", "its_anions": [{"atom": "Cl", "its_metals_(and_how_many_O_each_has)": "Ga at 2.30 Å (4 O), Zn at 2.41 Å (3 O), Zn at 2.67 Å (3 O)", "Bader_charge_e": -0.67}], "atoms_within_3.5_Å_of_the_moving_Cl_xyz": "Cl 0.00 0.00 0.00; Ga -0.33 1.17 -1.95; Zn 1.41 -1.61 1.09; Zn -2.58 0.55 0.46; O -2.19 0.89 -1.39; O 2.90 -0.49 0.45; O 1.53 1.75 -1.86; O 0.00 -2.30 2.05; O 0.61 0.18 3.03; O -2.46 -0.70 1.86; Zn -0.96 -0.96 3.04; In 0.46 2.16 2.71", "imaginary_wavenumber_cm⁻¹": 78}, "end": {"it_is": "a chloride ion", "its_anions": [{"atom": "Cl", "its_metals_(and_how_many_O_each_has)": "Zn at 2.37 Å (3 O), Ga at 2.45 Å (4 O), In at 2.71 Å (5 O)", "Bader_charge_e": -0.68}]}, "end_over_the_start_eV": {"r²SCAN": 0.04, "HSE06": 0.05, "DD-PBE0": 0.05, "HISS": 0.1, "HSE06, relaxed": 0.05}, "barrier_eV": {"r²SCAN": 0.4, "HSE06": 0.38, "DD-PBE0": 0.38, "HISS": 0.43, "HSE06, relaxed": 0.39}, "barrier's_range_across_methods": {"eV": 0.05, "percent_of_their_mean": 13}, "zero-point_change_eV": 0.0, "rates": {"100 °C": {"prefactor_THz": 1.4, "log10_of_the_rate_per_second": {"r²SCAN": 6.8, "HSE06": 7.0, "DD-PBE0": 7.0, "HISS": 6.3, "HSE06, relaxed": 6.9}, "range_in_decades": 0.7}, "250 °C": {"prefactor_THz": 1.3, "log10_of_the_rate_per_second": {"r²SCAN": 8.3, "HSE06": 8.5, "DD-PBE0": 8.5, "HISS": 8.0, "HSE06, relaxed": 8.4}, "range_in_decades": 0.5}, "400 °C": {"prefactor_THz": 1.3, "log10_of_the_rate_per_second": {"r²SCAN": 9.1, "HSE06": 9.3, "DD-PBE0": 9.3, "HISS": 8.9, "HSE06, relaxed": 9.2}, "range_in_decades": 0.4}}}, {"hop": "Cl moves to another place", "its_move_Å": 2.27, "its_metals": {"kept": "Ga", "lost": "InZn", "gained": "In"}, "saddles_on_the_way": 3, "at_the_highest": "a rearrangement on the way", "film's_change": {"furthest_move": "O by 2.33 Å", "move_over_0.5_Å": "6 O, 1 Cl, 4 Zn and 2 In", "bonds_broken": "2 In–O, 1 Ga–O and 4 Zn–O", "bonds_made": "2 In–O, 1 Ga–O and 4 Zn–O"}, "saddle": {"its_unstable_mode_moves_most": "O", "its_anions": [{"atom": "Cl", "its_metals_(and_how_many_O_each_has)": "Zn at 2.35 Å (3 O), In at 2.58 Å (5 O)", "Bader_charge_e": -0.66}], "moving_O's_metals": "Ga at 1.83 Å (4 O), In at 2.16 Å (6 O)", "atoms_within_3.5_Å_of_the_moving_O_xyz": "O 0.00 0.00 0.00; Ga 0.57 1.63 -0.59; In 0.92 -1.07 -1.63; O -1.21 -1.61 -1.68; In -2.64 -0.03 -0.62; Zn 1.47 -0.88 2.17; O 0.80 1.11 -2.43; Cl -0.03 1.97 2.04; Ga -1.22 -2.74 -0.25; O -2.62 -1.80 0.66; O 3.04 -0.69 -0.94; O 2.27 2.31 -0.29; O -0.35 3.23 -0.75; O -0.01 -1.64 3.02", "imaginary_wavenumber_cm⁻¹": 120}, "end": {"it_is": "a chloride ion", "its_anions": [{"atom": "Cl", "its_metals_(and_how_many_O_each_has)": "In at 2.48 Å (5 O), Ga at 2.57 Å (4 O)", "Bader_charge_e": -0.64}]}, "end_over_the_start_eV": {"r²SCAN": 0.01, "HSE06": 0.13, "DD-PBE0": 0.15, "HISS": 0.32, "HSE06, relaxed": 0.09}, "barrier_eV": {"r²SCAN": 0.8, "HSE06": 0.91, "DD-PBE0": 0.95, "HISS": 1.2, "HSE06, relaxed": 0.91}, "barrier's_range_across_methods": {"eV": 0.4, "percent_of_their_mean": 42}, "zero-point_change_eV": -0.04, "rates": {"100 °C": {"prefactor_THz": 6.6, "log10_of_the_rate_per_second": {"r²SCAN": 2.0, "HSE06": 0.6, "DD-PBE0": 0.0, "HISS": -3.3, "HSE06, relaxed": 0.5}, "range_in_decades": 5.4}, "250 °C": {"prefactor_THz": 5.1, "log10_of_the_rate_per_second": {"r²SCAN": 5.0, "HSE06": 4.0, "DD-PBE0": 3.6, "HISS": 1.2, "HSE06, relaxed": 3.9}, "range_in_decades": 3.8}, "400 °C": {"prefactor_THz": 4.6, "log10_of_the_rate_per_second": {"r²SCAN": 6.7, "HSE06": 5.9, "DD-PBE0": 5.6, "HISS": 3.7, "HSE06, relaxed": 5.8}, "range_in_decades": 3.0}}, "notes": ["Much of the cell rearranges on the way, so its barrier and prefactor may depend strongly on the cell's size."]}], "barriers_of_the_other_hops_that_were_found,_in_r²SCAN_at_the_lower_cutoff_eV": [2.76, 2.99], "notes": ["r²SCAN's search also met a minimum 0.39 eV under the start, with the defect 2.9 Å away and 21 of the atoms moved by over 0.5 Å. That may be a gain of the film's own."]}], "note_on_the_runs": "A run of rough relaxations has up to four, with the time of all and the steps of the longest.", "run_times": ["rough r²SCAN relaxations of a search, in our DFT code, 6 runs (169 atoms): 142 to 2,488 s each on 4 vCPUs (AMD EPYC, Intel Xeon).", "rough r²SCAN bands, with their saddles and descents, in our DFT code, 24 runs (169 atoms): 333 to 6,202 s each on 4 vCPUs (AMD EPYC, Intel Xeon).", "r²SCAN saddle search and single point, in our DFT code, 2 runs (169 atoms): 250 to 288 s each on 8 vCPUs (AMD EPYC).", "single points in HSE06, DD-PBE0, HISS, with the search for lower states, in our DFT code, 4 runs (169 atoms): 43 to 90 s each on one H100.", "HSE06 saddle search and single point, in our DFT code, 2 runs (169 atoms): 32 to 37 s each on one H100.", "r²SCAN relaxation and single point, in our DFT code, 2 runs (169 atoms): 237 to 751 s each on 8 vCPUs (AMD EPYC, Intel Xeon).", "HSE06 relaxation and single point, in our DFT code, 2 runs (169 atoms): 25 to 28 s each on one H100.", "the whole cell's rough r²SCAN force constants, by finite differences, in our DFT code, 3 runs (169 atoms): 188 to 244 s each on one H100."]}